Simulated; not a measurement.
{"material": "C2/m Al₂O₃(100) on P4/nmm LaSF(001)", "family": "junctions of semiconductors and insulators", "design": {"substrate": "LaSF", "film": "Al2O3 C2/m", "fit": 1}, "method": "One abrupt interface between two stoichiometric slabs in vacuum, at 0 K, with the film strained to the substrate. Indices are on the axes of each space group's standard setting. Each crystal was relaxed beforehand in r²SCAN+rVV10 in VASP. The learned potential PET-MAD ranked its faces and endings, and with D3 chose the arrangement, and but for magnetic metals and some other magnets set the film's thinning and inner displacements and each slab's far face, which DFT holds as they are. r²SCAN+rVV10 in our DFT code (PAW, 480 eV, dipole correction) relaxed up to 6 Å on each side of the interface, and the same atoms of each slab alone, for up to three pairs of endings. The values are those of the pair with the highest work of separation less the cost of its two cuts, which is the potential's less what the bare slabs gain in DFT. Band edges are those of the unstrained bulk crystals in HSE06, plus any spin–orbit shift from r²SCAN in VASP, lined up by the atoms' potentials in each slab's middle, and followed to the interface along any field there.", "check_against_measurements": {"summary": "The valence offsets were compared with published measurements on 103 pairs, whatever face was measured, and the conduction offsets on 40, many of them derived from measured gaps. They were 0.91 and 0.93 eV off (root mean square). Half of the valence offsets were within 0.38 eV, but 19 missed by over 1 eV, and the worst by 3.9 eV. Sorted afterwards, those with a face that is said to be made neutral by a partly filled plane, or with a warning of a field, did no better than predicting no change, and those with a gap of over 6 eV were about 1.2 eV off. The work and the dipole are unchecked. About a fifth of the library was added after this comparison: most of its magnets, ordered alloys and semimetals, every crystal of over 24 atoms, and those with Pr, Nd or a noble gas.", "properties": {"valence offset": {"bar": "missed, with a mean error in a change of 0.92 eV, against a bar of 0.35 and 1.76 for predicting no change", "least_change_taken_as_resolved": "0.95 eV"}, "conduction offset": {"bar": "missed, with a mean error in a change of 0.70 eV, against a bar of 0.35 and 1.42 for predicting no change", "least_change_taken_as_resolved": "0.95 eV"}}}, "known_limit": "Our DFT code often warns that a k-mesh, which is shifted off Γ, lacks the crystal's symmetry. For 107 bulk crystals with that warning, the HSE06 gaps were within 0.1 eV of VASP's. Its effect on the slabs is untested.", "warnings": ["Nothing tests how far the two crystals would react in time, or whether this interface could be grown. Other faces, endings or oxygen contents can give very different values."], "substrate": {"formula": "LaSF", "space_group": "P4/nmm", "lattice_lengths_A": [4.039, 4.039, 6.932], "face": "(001)", "cells_in_the_ending": 1, "outer_planes_before_relaxing": "S, La at 0.8 Å, F₂ at 2.4 Å", "on_the_relaxed_bare_face": "each element's outermost atom lies at a depth of 0.0 Å for S, 0.9 Å for La and 2.5 Å for F", "hse06_gap_eV": 2.35, "r2scan_rvv10_gap_without_spin_orbit_coupling_eV": 1.82, "spin_orbit_coupling_included": true, "bare_ionisation_energy_eV": 7.01, "bare_electron_affinity_eV": 4.66}, "film": {"formula": "Al2O3", "space_group": "C2/m", "lattice_lengths_A": [11.754, 2.903, 5.61], "face": "(100)", "cells_in_the_ending": 1, "outer_planes_before_relaxing": "AlO₂, Al at 0.9 Å, O₂ at 2.0 Å", "on_the_relaxed_bare_face": "each element's outermost atom lies at a depth of 0.0 Å for O and 0.3 Å for Al", "note": "The lattice lengths are the unstrained crystal's, and the bare levels the strained film's.", "hse06_gap_eV": 6.64, "r2scan_rvv10_gap_without_spin_orbit_coupling_eV": 5.57, "spin_orbit_coupling_included": false, "bare_ionisation_energy_eV": 7.96, "bare_electron_affinity_eV": 1.32}, "fit": "2 cells of Al₂O₃(100) on 2 of LaSF(001), with [010] along [110], in 32.6 Å² and 116 atoms; the film is strained by +1.8% and −1.6% in the plane and −0.1% along its normal", "values": {"valence_offset_eV": -0.82, "conduction_offset_eV": 3.46, "work_of_separation_J_per_m2": 0.34, "shortest_distance_across_A": 2.82, "interface_dipole_eV": 0.12, "alignment": "straddling (type I), with the lower conduction edge in LaSF and the higher valence edge in LaSF"}, "standard_errors": {}, "definitions": {"valence_offset_eV": "The film's valence edge less the substrate's.", "conduction_offset_eV": "The film's conduction edge less the substrate's.", "work_of_separation_J_per_m2": "The energy to part the interface into two relaxed slabs, with the film still strained.", "shortest_distance_across_A": "The shortest distance between an atom of the substrate and one of the film.", "interface_dipole_eV": "How far joining raises the film's levels against the substrate's, from where a common vacuum level puts them."}, "search": ["the learned potential PET-MAD, with D3's dispersion, relaxed 32 placings, and has a work of separation of 0.38 J/m² for this one", "LaSF ends, before relaxing and in one cell of its face, in S, La at 0.8 Å, F₂ at 2.4 Å", "Al₂O₃ ends, before relaxing and in one cell of its face, in AlO₂, Al at 0.9 Å, O₂ at 2.0 Å"], "other_endings": [], "bonding": "shortest distance across 2.82 Å (Al–S, the film's atom first); contacts within 1.17 times their covalent radii and 0.7 Å of both atoms' shortest: none", "structure": {"cell_A": [[4.039, 4.039, 0.0], [-4.039, 4.039, 0.0], [0.0, 0.0, 56.0]], "symbols": "S La F F La S S La F F La S S La F F La S S La F F La S S La F F La S S La F F La S O O Al Al O O Al Al O O O O Al Al O O Al Al O O O O Al Al O O Al Al O O O O Al Al O O Al Al O O O O Al Al O O Al Al O O O O Al Al O O Al Al O O O O Al Al O O Al Al O O O O Al Al O O Al Al O O", "substrate_atoms": 36, "positions_from_the_learned_potential_A": [[-2.02, 4.04, 6.78], [0.0, 2.01, 7.68], [-4.03, 4.03, 9.29], [-2.02, 6.05, 9.29], [-2.02, 4.04, 10.9], [0.0, 2.02, 11.72], [-2.02, 4.04, 13.83], [0.0, 2.02, 14.65], [0.0, 0.0, 16.24], [2.02, 2.02, 16.24], [-2.02, 4.04, 17.83], [0.0, 2.02, 18.65], [-2.02, 4.04, 20.76], [0.0, 2.02, 21.6], [0.0, 8.05, 23.18], [-1.99, 6.06, 23.18], [-2.01, 4.04, 24.74], [0.0, 2.02, 25.57], [2.02, 4.04, 6.78], [0.0, 6.05, 7.68], [0.01, 4.03, 9.29], [2.02, 6.05, 9.29], [2.02, 4.04, 10.9], [0.0, 6.06, 11.72], [2.02, 4.04, 13.83], [0.0, 6.06, 14.65], [0.0, 4.04, 16.24], [2.02, 6.06, 16.24], [2.02, 4.04, 17.83], [0.0, 6.06, 18.65], [2.02, 4.04, 20.76], [0.0, 6.06, 21.58], [0.01, 4.06, 23.18], [2.0, 6.05, 23.18], [2.02, 4.04, 24.84], [0.01, 6.05, 25.66], [-2.21, 4.22, 49.22], [0.08, 1.94, 49.2], [1.97, 2.07, 48.95], [-1.07, 3.09, 48.41], [-0.07, 4.11, 47.38], [1.98, 2.05, 47.14], [0.94, 1.07, 46.15], [-0.01, 4.04, 45.5], [-0.17, 2.18, 45.4], [-1.98, 3.99, 45.3], [-0.12, 4.15, 43.55], [0.08, 7.99, 43.42], [-2.1, 4.11, 43.38], [0.98, 3.06, 42.64], [-0.06, 2.09, 41.64], [-2.01, 4.02, 41.52], [-1.04, 5.07, 40.52], [0.02, 2.0, 39.78], [1.88, 2.15, 39.73], [-1.96, 1.96, 39.61], [-0.1, 2.12, 37.86], [-1.92, 3.94, 37.73], [-0.06, 4.1, 37.68], [1.0, 1.02, 36.95], [1.97, 2.07, 35.94], [0.02, 4.01, 35.83], [-1.03, 3.04, 34.82], [-1.98, 6.02, 34.09], [-2.14, 4.16, 34.04], [0.08, 1.94, 33.91], [1.94, 2.1, 32.16], [2.14, 5.92, 32.07], [-0.04, 2.05, 31.98], [-0.98, 5.04, 31.3], [-2.03, 4.04, 30.35], [0.03, 1.98, 30.11], [-0.99, 0.99, 29.07], [-2.01, 4.02, 28.57], [-2.12, 2.14, 28.28], [-3.88, 3.91, 28.25], [-0.19, 6.24, 49.22], [2.1, 3.96, 49.2], [3.98, 4.09, 48.95], [0.95, 5.1, 48.41], [1.95, 6.13, 47.38], [4.0, 4.07, 47.14], [2.96, 3.09, 46.15], [2.01, 6.06, 45.5], [1.84, 4.2, 45.4], [0.04, 6.01, 45.3], [1.9, 6.17, 43.55], [-1.94, 5.98, 43.42], [-0.08, 6.13, 43.38], [-1.04, 1.04, 42.64], [1.95, 4.11, 41.64], [0.01, 6.04, 41.52], [0.98, 7.09, 40.52], [2.04, 4.01, 39.78], [3.9, 4.17, 39.73], [0.06, 3.98, 39.61], [1.92, 4.14, 37.86], [0.1, 5.96, 37.73], [1.96, 6.12, 37.68], [3.02, 3.04, 36.95], [-0.05, 0.05, 35.94], [2.04, 6.03, 35.83], [0.99, 5.06, 34.82], [0.04, 8.04, 34.09], [-0.12, 6.18, 34.04], [2.1, 3.96, 33.91], [3.95, 4.11, 32.17], [0.13, 3.91, 32.06], [1.99, 4.07, 31.97], [1.02, 7.03, 31.3], [-0.01, 6.06, 30.28], [2.05, 4.0, 30.09], [1.02, 3.0, 29.07], [0.01, 6.04, 28.4], [-0.13, 4.13, 28.28], [-1.89, 5.9, 28.25]], "relaxed_positions_A": [[-2.02, 4.04, 6.78], [0.0, 2.01, 7.68], [-4.03, 4.03, 9.29], [-2.02, 6.05, 9.29], [-2.02, 4.04, 10.9], [0.0, 2.02, 11.72], [-2.02, 4.04, 13.83], [0.0, 2.02, 14.65], [0.0, 0.0, 16.24], [2.02, 2.02, 16.24], [-2.02, 4.04, 17.83], [0.0, 2.02, 18.65], [-2.02, 4.04, 20.76], [0.0, 2.02, 21.59], [-0.0, 8.05, 23.15], [-1.99, 6.06, 23.15], [-2.02, 4.04, 24.71], [0.0, 2.02, 25.54], [2.02, 4.04, 6.78], [0.0, 6.05, 7.68], [0.01, 4.03, 9.29], [2.02, 6.05, 9.29], [2.02, 4.04, 10.9], [0.0, 6.06, 11.72], [2.02, 4.04, 13.83], [0.0, 6.06, 14.65], [0.0, 4.04, 16.24], [2.02, 6.06, 16.24], [2.02, 4.04, 17.83], [0.0, 6.06, 18.65], [2.02, 4.04, 20.76], [0.0, 6.06, 21.56], [0.01, 4.06, 23.15], [2.0, 6.05, 23.15], [2.02, 4.04, 24.77], [0.01, 6.05, 25.64], [-2.21, 4.22, 49.27], [0.07, 1.94, 49.25], [1.96, 2.07, 49.01], [-1.07, 3.08, 48.46], [-0.08, 4.11, 47.43], [1.98, 2.05, 47.19], [0.94, 1.07, 46.21], [-0.01, 4.04, 45.55], [-0.18, 2.18, 45.45], [-1.98, 3.99, 45.35], [-0.12, 4.15, 43.6], [0.08, 7.99, 43.48], [-2.1, 4.11, 43.43], [0.98, 3.06, 42.69], [-0.07, 2.09, 41.69], [-2.02, 4.02, 41.57], [-1.05, 5.07, 40.57], [0.02, 1.99, 39.84], [1.88, 2.15, 39.79], [-1.96, 1.96, 39.66], [-0.11, 2.12, 37.91], [-1.93, 3.94, 37.79], [-0.06, 4.1, 37.74], [1.0, 1.02, 37.0], [1.97, 2.07, 36.0], [0.02, 4.01, 35.88], [-1.03, 3.04, 34.88], [-1.99, 6.02, 34.14], [-2.14, 4.16, 34.09], [0.08, 1.94, 33.97], [1.93, 2.11, 32.21], [2.14, 5.92, 32.11], [-0.04, 2.06, 32.03], [-0.98, 5.04, 31.36], [-2.03, 4.05, 30.4], [0.03, 1.99, 30.16], [-0.99, 0.99, 29.13], [-2.01, 4.02, 28.61], [-2.12, 2.14, 28.33], [-3.89, 3.91, 28.31], [-0.2, 6.24, 49.27], [2.09, 3.96, 49.25], [3.98, 4.09, 49.01], [0.94, 5.1, 48.46], [1.94, 6.13, 47.43], [4.0, 4.07, 47.19], [2.96, 3.09, 46.21], [2.01, 6.06, 45.55], [1.84, 4.2, 45.45], [0.04, 6.01, 45.35], [1.9, 6.17, 43.6], [-1.94, 5.97, 43.48], [-0.08, 6.13, 43.43], [-1.04, 1.04, 42.69], [1.95, 4.11, 41.69], [0.0, 6.04, 41.57], [0.97, 7.09, 40.57], [2.04, 4.01, 39.84], [3.9, 4.17, 39.79], [0.06, 3.98, 39.66], [1.91, 4.14, 37.91], [0.09, 5.96, 37.79], [1.95, 6.11, 37.74], [3.02, 3.04, 37.0], [-0.05, 0.05, 36.0], [2.04, 6.02, 35.88], [0.99, 5.06, 34.88], [0.03, 8.04, 34.14], [-0.12, 6.17, 34.09], [2.09, 3.96, 33.97], [3.95, 4.12, 32.21], [0.13, 3.91, 32.11], [1.98, 4.07, 32.02], [1.01, 7.03, 31.36], [-0.01, 6.06, 30.33], [2.05, 4.0, 30.14], [1.02, 3.0, 29.13], [0.01, 6.04, 28.46], [-0.13, 4.14, 28.33], [-1.89, 5.9, 28.31]], "largest_force_eV_per_A": 0.039}, "run_times": ["structure search with the learned potential PET-MAD and D3 (116 atoms): 323 s on 16 vCPUs (AMD EPYC).", "r²SCAN+rVV10 potentials and edges of a bulk crystal in our DFT code, 2 runs (6 to 10 atoms): 5 to 9 s each on 16 vCPUs (Intel Xeon).", "HSE06 band edges of a bulk crystal in our DFT code, 2 runs (6 to 10 atoms): 19 to 27 s each on 16 vCPUs (Intel Xeon).", "r²SCAN+rVV10 relaxation of a slab in our DFT code, 3 runs (36 to 116 atoms): 31 to 302 s each on 16 vCPUs (AMD EPYC, Intel Xeon).", "r²SCAN+rVV10 single point of a slab in our DFT code, 3 runs (36 to 116 atoms): 23 to 96 s each on 16 vCPUs (Intel Xeon)."]}